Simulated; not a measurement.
{"film": "amorphous In–Ga–Zn oxide (In:Ga:Zn = 1:1:4)", "defect": "a doubly ionised oxygen vacancy", "series": "Oxygen vacancies in whole cells of amorphous In–Ga–Zn oxides, from film to film", "method": "Plane-wave PAW DFT in our DFT code, at the one k-point (¼, ¼, ¼) and at the film's own fixed lattice. r²SCAN found the structures, with the middle of a smooth cutoff at 330 eV in the searches and then at 540 eV. HSE06, DD-PBE0 and HISS are single points at those structures, at 510 eV. DD-PBE0 has 1/ε∞ = 0.272 of exact exchange, by the film's calculated ε∞, and HISS is a double range-separated hybrid. An even number of electrons was relaxed without spin, and then tested for a lower magnetic state in r²SCAN, but not in the hybrids. \"HSE06, relaxed\" has each structure converged again in HSE06. The search alone was at the k-point (½, ½, ½). A site is named by the metals about its O in the perfect film. A vacancy's site is the O's place that is left over when all O are matched to those by the least movement. The vacancy was relaxed at every O, and again with each near O halfway into it. Further starts came from a learned potential, which relaxed nine hard shakes at every O, and annealed the 16 lowest sites for 16 ps at up to 900 K. The neutral vacancy was relaxed at every O and about the lowest ionised forms, with metals drawn together, but had no anneal of its own, which may raise the level. A neutral form counts only if it keeps its electrons, though one that gives them to the conduction band may lie lower. A minimum or a hop wasn't kept if its atoms that move over 0.5 Å (16 or more, for a neutral form) form a chain across the cell, and so join their own images. A glass can relax for good when it's disturbed. So at low or limiting minima the defect was undone and the film relaxed, and any gain of over 0.05 eV was added back there, and at each minimum that is nearer to that film than to the first. That test can miss a gain, so a low site may still owe some of its depth to one. It can also find a gain that a form hadn't taken, which puts that form too high. A vacancy's O was put back in its own place and in other holes, 24 of them for the lowest sites. Hops between those minima were then tried in rounds, the likeliest to carry the flow first, by nudged elastic bands, and each saddle was converged and relaxed down both sides. It gets the lesser of their gains, and lies no lower than either. A converged elastic band also joins its own ends, at its top, and a low one that failed to was run longer, with twice the images. A band can step over a narrow saddle or a gain, or pass through a minimum or a hop that spans the cell, and so may join its ends too low. A minimum's chain across the cell was counted from the first film. But once the search had ended, up to two refused minima of charge +2 were tested further, if they lay over 0.05 eV under the lowest and had no chain as counted from a film that had relaxed for good. Each was kept if it stayed that low after more tests for a gain, and also after allowing for its change against plain vacancies in a cell four times as large. A gain that those tests found was also added back at any kept minimum that is nearer to its film than to every earlier one. The long-range barrier is the top of the lowest way that was found from a site to its own periodic image, over the cell's lowest site, without the zero-point energy. The diffusivity D is that of one defect in equilibrium on the whole periodic network, as the mean of three axes. The search aims at the lowest way in any direction, so D is often that of one channel, which repeats from cell to cell. Rates are from harmonic transition-state theory with quantum modes and no thermal expansion, times Skodje and Truhlar's tunnelling factor for a parabolic barrier. A prefactor is one saddle's rate divided by exp(−barrier/kT), so it includes the zero-point energy, which the barrier leaves out. Every method's rate has r²SCAN's prefactor, in which any other mode within 15 cm⁻¹ of zero counts as 15. The modes are the whole cell's, at the search's settings. A site's share of the time includes its vibrations' free energy, and a rate from the lowest site counts only for that site's share. Only the sites and saddles that matter most were converged at 540 eV, and have their own hybrids and modes. The rest keep the search's energies, moved as those moved on average, though a hybrid can reorder them by a few tenths of an eV. A linear fit of ours, of the hybrids' energies to interatomic distances, then picked any further minima of charge +2 that a hybrid might put under the lowest, and up to three of those were converged too. One was passed over if it lay in another relaxed film, or if its own or a neighbour's undoing showed a gain in r²SCAN, or by that fit one of over half its depth in a hybrid. No value is the fit's. It also picked saddles to converge, where their assumed heights made a hybrid's way across seem too low or too high. A step's free energy is never taken as lower than that of either end. Where unconverged minima more than halved D in that way, the weightiest were converged too. A missed hop would make D too low, and a missed deeper site too high. A real film also has rarer and deeper sites than one cell, and other defects that trap, so fewer defects should move more slowly there. A formation energy has the Fermi level at the same method's conduction edge, with the atoms at rest, counts O from ½O₂ and H from ½H₂, and has Kumagai and Oba's correction for a charge's images, as the mean over the cell's converged structures at that charge. The level is the Fermi level at which the lowest forms that were found at the two charges tie, wherever they lie in the cell. It's counted from that edge, so one in the gap is negative. D is the vacancy's, as the net flow of O that it carries, and not a tracer's. D at the edge is for the Fermi level at the conduction edge, if the ionised vacancy freely becomes the cell's lowest neutral one, which is assumed not to move. That one's hops would raise it, and a lower neutral form would lower it. It leaves out the charge +1, and the change in vibrations between those two. In, Ga and Zn count as bonded to O within 2.65, 2.35 and 2.5 Å, and to H within 2.45, 2.2 and 2.25. A bond to O is broken or made if it passes that by 0.15 Å on both sides.", "film's_making": "The film is modelled by 6 cubic, periodic and stoichiometric cells of 156 atoms, with no surface and no hydrogen of their own. A learned potential cooled each from a melt, at 10 K/ps from 1,900 to 700 K, at no pressure. 2 more of this film's cells were dropped for beginning to crystallise. r²SCAN relaxed the cells to zero pressure, though a cube keeps a shear stress of about 1 GPa, and aged them: it put a vacancy (neutral, and +2) or a proton at each O, or a hydride beside each metal atom, relaxed, undid that and relaxed again, and kept any form that was over 0.04 eV lower with no O–O or metal–metal bond. A wider search can still find lower ones. A sputtered or ALD film isn't made so, and its structure may differ.", "known_errors": "An ionised vacancy's change fills much of so small a cell, so one cell's figures are rough. In six cells of different compositions, r²SCAN's search went on with more starts at every O, about 65% more hops and a longer anneal at 1,000 K. That found a lower way across in three, by 0.10 to 0.32 eV, and moved the barrier by 0.13 eV (root mean square; 9%) and D at 300 °C by 0.9 of a decade. In 12 cells the lowest site and the two weightiest saddles were converged again in a cell eight times as large, in r²SCAN at the lower cutoff and with no new search. The heights of 19 saddles moved by 0.27 eV (root mean square; 19% of the mean barrier), and by up to 0.8, while 5 didn't converge. None of those cells was of lowered density. A minimum that is nearer to several relaxed films than to the first takes the greatest of their gains, which may be too much. At the search's own sites every method takes r²SCAN's gain, which the lowest has in about a third of the cells. Some of a site's depth in a hybrid may be a gain of the film's that r²SCAN lacks. The remaining tests were of single hops in such films. At the full cutoff and with opposite finite differences, 12 hops' r²SCAN prefactors moved by 0.08 of a decade (root mean square; 20%), but the harmonic approximation itself wasn't tested. At the same structures, 31 r²SCAN barriers differed in VASP by 0.05 eV (root mean square; 6%). Against the RPA at the same structures, 36 barriers of defects with H were on average 12% lower in r²SCAN, and 7 to 8% in HSE06 and DD-PBE0, while HISS's scattered by 12%. For 24 of bare vacancies, the root mean square difference was 5% in HSE06 and DD-PBE0, 10% in r²SCAN and 14% in HISS.", "lab_check": "We found no measured barrier or rate that is known to be this defect's, so these values are unchecked. Models of films' anneals and transistors' drift that were built on like calculations have missed their tests against measurements.", "cell": {"name": "cell 2", "atoms": "In12 Ga12 Zn48 O84", "side_Å": 12.43, "film's_density_g/cm³": 5.7, "defects_per_cm³": "5e+20"}, "search": "604 relaxations and 630 tried hops gave 502 minima and 262 saddles that were kept. Of those, 6 sites and 10 tops were converged at 540 eV and kept, which in r²SCAN at 300 °C have 97% of the defect's time and 49% of the resistance. The main ones are given.", "lowest_sites": [{"site": "O 135 (In2Zn)", "film's_change": {"furthest_move": "O by 1.63 Å", "move_over_0.5_Å": "10 O and 2 Zn", "bonds_broken": "2 In–O and 7 Zn–O", "bonds_made": "2 In–O and 7 Zn–O"}, "over_the_lowest_eV": {"r²SCAN": 0.0, "HSE06": 0.0, "DD-PBE0": 0.0, "HISS": 0.02, "HSE06, relaxed": 0.0}, "share_of_the_defect's_time_in_r²SCAN": {"100 °C": "58%", "400 °C": "38%"}, "notes": ["Here or in a minimum beside it the film itself has relaxed for good, for which 0.61 eV, from the search, was added to every method's energy."]}, {"site": "O 135 (In2Zn)", "film's_change": {"furthest_move": "O by 1.27 Å", "move_over_0.5_Å": "10 O and 2 Zn", "bonds_broken": "1 In–O and 8 Zn–O", "bonds_made": "1 In–O and 7 Zn–O"}, "over_the_lowest_eV": {"r²SCAN": 0.04, "HSE06": 0.03, "DD-PBE0": 0.03, "HISS": 0.0, "HSE06, relaxed": 0.03}, "share_of_the_defect's_time_in_r²SCAN": {"100 °C": "40%", "400 °C": "46%"}, "notes": ["Here or in a minimum beside it the film itself has relaxed for good, for which 0.61 eV, from the search, was added to every method's energy."]}], "lowest_way_across_in_r²SCAN": {"steps": 10, "sites": "O 113 (In3Zn), O 143 (InZn3), O 129 (GaZn2), O 135 (In2Zn), O 144 (InZn3), O 135 (In2Zn), O 139 (In3Zn), O 113 (In3Zn)"}, "limiting_steps": [{"step": "O moves into the vacancy", "top": "a saddle", "sites": ["In3Zn", "In3Zn"], "O_moves_Å": 1.65, "film's_change": {"furthest_move": "O by 1.65 Å", "move_over_0.5_Å": "6 O and 1 Zn", "bonds_broken": "2 In–O and 3 Zn–O", "bonds_made": "2 In–O, 1 Ga–O and 3 Zn–O"}, "moving_O's_metals": "In at 2.07 Å (5 O), In at 2.15 Å (5 O), In at 2.53 Å (5 O)", "imaginary_wavenumber_cm⁻¹": 142, "over_the_lowest_site_eV": {"r²SCAN": 1.41}, "prefactor_from_r²SCAN's_lowest_site_THz": {"100 °C": 36000.0, "200 °C": 26000.0, "300 °C": 22000.0, "400 °C": 20000.0}, "share_of_the_network's_resistance_in_r²SCAN": {"100 °C": "37%", "400 °C": "13%"}}, {"step": "one O shifts, by under 1.5 Å", "top": "a saddle", "sites": ["In3Zn"], "O_moves_Å": 0.88, "film's_change": {"furthest_move": "O by 0.88 Å", "move_over_0.5_Å": "1 O", "bonds_broken": "2 In–O", "bonds_made": "1 In–O"}, "atoms_within_3.5_Å_of_the_moving_O_xyz": "O 0.00 0.00 0.00; Zn 0.17 -1.86 0.42; Zn -1.02 0.53 1.54; Zn 0.04 2.45 -0.19; In -0.35 -0.24 -2.50; O 2.05 -1.69 0.65; O -0.53 1.90 -1.96; In 2.32 0.41 1.49; O 1.70 2.32 0.75; Zn -2.38 1.32 -1.19; O -2.64 1.33 0.76; O -2.46 -0.35 -2.18; O 1.69 -0.20 -2.90; O -1.27 -3.04 0.65; In 2.89 -1.08 -1.41; O -1.49 -0.72 2.97", "imaginary_wavenumber_cm⁻¹": 78, "over_the_lowest_site_eV": {"r²SCAN": 1.35}, "prefactor_from_r²SCAN's_lowest_site_THz": {"100 °C": 2200.0, "200 °C": 1700.0, "300 °C": 1500.0, "400 °C": 1400.0}, "share_of_the_network's_resistance_in_r²SCAN": {"100 °C": "21%", "400 °C": "6%"}, "sets_the_barrier_in": ["r²SCAN", "HSE06", "DD-PBE0", "HSE06, relaxed"]}, {"step": "O moves into the vacancy", "top": "a saddle", "sites": ["In3Zn", "In3Zn"], "O_moves_Å": 1.7, "film's_change": {"furthest_move": "O by 1.70 Å", "move_over_0.5_Å": "3 O and 1 Zn", "bonds_broken": "1 In–O and 3 Zn–O", "bonds_made": "1 In–O and 2 Zn–O"}, "moving_O's_metals": "In at 2.08 Å (5 O), In at 2.13 Å (5 O), In at 2.48 Å (5 O)", "atoms_within_3.5_Å_of_the_moving_O_xyz": "O 0.00 0.00 0.00; In 0.51 -1.90 0.67; In -0.86 1.94 0.16; In -0.04 0.20 -2.47; In 2.21 1.06 1.08; O 1.20 2.43 -0.33; O -1.41 1.70 -1.87; O 2.64 -0.97 0.78; O -1.55 -2.60 0.38; Zn -0.37 0.31 3.04; O 2.06 0.04 -2.33; O 1.66 -2.85 -0.85; Zn -2.89 -1.65 -0.83; O -2.92 1.75 0.66", "imaginary_wavenumber_cm⁻¹": 123, "over_the_lowest_site_eV": {"r²SCAN": 1.41}, "prefactor_from_r²SCAN's_lowest_site_THz": {"100 °C": 7600.0, "200 °C": 5900.0, "300 °C": 5200.0, "400 °C": 4800.0}, "share_of_the_network's_resistance_in_r²SCAN": {"100 °C": "10%", "400 °C": "12%"}}, {"step": "O moves into the vacancy", "top": "a saddle", "sites": ["In2Zn2", "Zn3"], "O_moves_Å": 2.13, "film's_change": {"furthest_move": "O by 2.13 Å", "move_over_0.5_Å": "2 O and 2 Zn", "bonds_broken": "1 Zn–O", "bonds_made": "1 In–O and 1 Zn–O"}, "moving_O's_metals": "Zn at 1.83 Å (4 O), Zn at 1.84 Å (4 O), In at 2.13 Å (6 O)", "atoms_within_3.5_Å_of_the_moving_O_xyz": "O 0.00 0.00 0.00; Zn -0.03 -0.74 1.67; Zn -1.37 -0.52 -1.11; In 0.66 2.03 0.03; O 0.41 1.45 2.19; O 2.00 1.07 -1.48; Zn 2.88 -0.27 -0.46; O -0.37 -0.71 -2.84; O -0.71 2.68 -1.50; O -1.25 -2.31 1.97; Zn 1.39 0.10 -2.99; O -2.73 -1.86 -0.82; O 3.20 -0.04 1.39", "imaginary_wavenumber_cm⁻¹": 59, "over_the_lowest_site_eV": {"r²SCAN": 1.47}, "prefactor_from_r²SCAN's_lowest_site_THz": {"100 °C": 12.0, "200 °C": 12.0, "300 °C": 12.0, "400 °C": 12.0}, "share_of_the_network's_resistance_in_r²SCAN": {"100 °C": "0%", "400 °C": "0%"}, "sets_the_barrier_in": ["HISS"]}], "long-range_barrier_eV": {"r²SCAN": 1.35, "HSE06": 1.57, "DD-PBE0": 1.61, "HISS": 1.78, "HSE06, relaxed": 1.58}, "its_range_across_methods": {"eV": 0.43, "percent_of_their_mean": 27}, "that_barrier_plus_the_lowest_site's_formation_energy_eV": {"r²SCAN": 3.21, "HSE06": 3.53, "DD-PBE0": 4.34, "HISS": 4.46, "HSE06, relaxed": 3.58}, "plainly_relaxed_vacancies_over_the_lowest_site_in_r²SCAN_eV": {"least": 0.27, "median": 1.38}, "level_(+2/0)_between_the_lowest_forms,_from_the_conduction_edge_eV": {"r²SCAN": 0.52, "HSE06": 0.38, "DD-PBE0": 0.02, "HISS": 0.19, "HSE06, relaxed": 0.35}, "diffusivity": {"100 °C": {"log10_of_D_in_cm²/s": {"r²SCAN": -16.7, "HSE06": -19.7, "DD-PBE0": -20.4, "HISS": -24.9, "HSE06, relaxed": -19.8}, "range_in_decades": 8.2, "log10_of_D_at_the_edge": "the same"}, "200 °C": {"log10_of_D_in_cm²/s": {"HSE06": -15.4, "DD-PBE0": -15.9, "HISS": -19.4, "HSE06, relaxed": -15.4}, "range_in_decades": 6.4, "log10_of_D_at_the_edge": "the same"}, "300 °C": {"log10_of_D_in_cm²/s": {"r²SCAN": -10.6, "HSE06": -12.6, "HISS": -15.9, "HSE06, relaxed": -12.6}, "range_in_decades": 5.2, "log10_of_D_at_the_edge": "the same"}, "400 °C": {"log10_of_D_in_cm²/s": {"r²SCAN": -9.0, "HSE06": -10.6, "DD-PBE0": -10.9, "HISS": -13.3, "HSE06, relaxed": -10.7}, "range_in_decades": 4.4, "log10_of_D_at_the_edge": {"r²SCAN": -9.0, "HSE06": -10.6, "DD-PBE0": -11.0, "HISS": -13.3, "HSE06, relaxed": -10.7}}}, "Arrhenius_fit_of_D": {"activation_energy_eV": {"r²SCAN": 1.28, "HSE06": 1.51, "DD-PBE0": 1.57, "HISS": 1.91, "HSE06, relaxed": 1.52}, "log10_of_D0_in_cm²/s": {"r²SCAN": 0.6, "HSE06": 0.7, "DD-PBE0": 0.8, "HISS": 1.0, "HSE06, relaxed": 0.7}}, "notes": ["In the search, the defect was undone at 32 minima of charge +2, and gains of up to 0.61 eV were added back at 57 of all 502.", "Of the minima that held D down, 3 were converged and kept.", "At 1 of the converged sites and tops the run in relaxed HSE06 failed or moved away, so the HSE06 single point stands in, plus the others' mean change on relaxing."], "run_times": ["rough r²SCAN relaxations of a search, in our DFT code, 155 runs (156 atoms): 34 to 865 s each on 4 vCPUs (AMD EPYC, Intel Xeon).", "rough r²SCAN searches for saddles, from guesses or nudged elastic bands, with their descents, in our DFT code, 210 runs (155 atoms): 631 to 6,840 s each on 4 vCPUs (AMD EPYC, Intel Xeon).", "rough r²SCAN nudged elastic bands with twice the images, and their saddles and descents, in our DFT code, 2 runs (155 atoms): 538 to 1,728 s each on 8 vCPUs (AMD EPYC, Intel Xeon).", "r²SCAN relaxation and single point, in our DFT code, 4 runs (155 atoms): 11 to 13 s each on one H200.", "single points in HSE06, DD-PBE0, HISS, with the search for lower states, in our DFT code, 11 runs (155 atoms): 34 to 65 s each on one H200.", "HSE06 relaxation and single point, in our DFT code, 4 runs (155 atoms): 18 to 22 s each on one H200.", "the whole cell's rough r²SCAN force constants, by finite differences, in our DFT code, 10 runs (155 atoms): 94 to 139 s each on one H200.", "r²SCAN saddle search and single point, in our DFT code, 7 runs (155 atoms): 12 to 15 s each on one H200.", "HSE06 saddle search and single point, in our DFT code, 7 runs (155 atoms): 21 to 25 s each on one H200.", "r²SCAN saddle search and single point, in our DFT code, 2 runs (155 atoms): 214 to 347 s each on 8 vCPUs (AMD EPYC, Intel Xeon).", "single points in HSE06, DD-PBE0, HISS, with the search for lower states, in our DFT code, 5 runs (155 atoms): 37 to 49 s each on one H100.", "HSE06 saddle search and single point, in our DFT code (155 atoms): 27 s on one H100.", "the whole cell's rough r²SCAN force constants, by finite differences, in our DFT code, 2 runs (155 atoms): 6,893 to 12,513 s each on 4 vCPUs (AMD EPYC, Intel Xeon).", "HSE06 saddle search and single point, in our DFT code (155 atoms): 992 s on 16 vCPUs (Intel Xeon).", "the molecule O₂ in each method, in our DFT code (2 atoms): 50 s on one H200.", "r²SCAN relaxation and single point, in our DFT code, 3 runs (155 atoms): 161 to 166 s each on 8 vCPUs (AMD EPYC).", "HSE06 relaxation and single point, in our DFT code, 3 runs (155 atoms): 25 to 31 s each on one H100.", "the whole cell's rough r²SCAN force constants, by finite differences, in our DFT code, 3 runs (155 atoms): 114 to 117 s each on one H100."]}